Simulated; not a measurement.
{"material": "C2/m Y₂Si₂O₇(110) on F-43m AlAs(110)", "family": "junctions of semiconductors and insulators", "design": {"substrate": "AlAs", "film": "Y2Si2O7", "fit": 1}, "method": "One abrupt interface between two stoichiometric slabs in vacuum, at 0 K, with the film strained to the substrate. Each crystal was relaxed beforehand in r²SCAN+rVV10 in VASP. The learned potential PET-MAD ranked its faces and endings, and with D3 chose the arrangement, and but for a ferromagnet set the film's thinning and inner displacements and each slab's far face, which DFT holds as they are. r²SCAN+rVV10 in our DFT code (PAW, 480 eV, dipole correction) relaxed up to 6 Å on each side of the interface, and the same atoms of each slab alone, for up to three pairs of endings. The values are those of the pair with the highest work of separation less what its two cuts cost in the potential. Band edges are those of the unstrained bulk crystals in HSE06, plus any spin–orbit shift from r²SCAN in VASP, lined up by the atoms' potentials in each slab's middle, and followed to the interface along any field there.", "check_against_measurements": {"summary": "The valence offsets were compared with published measurements on 103 pairs, whatever face was measured, and the conduction offsets on 40, many of them derived from measured gaps. They were 0.91 and 0.93 eV off (root mean square). Half of the valence offsets were within 0.38 eV, but 19 missed by over 1 eV, and the worst by 3.9 eV. Sorted afterwards, those with a face that is said to be made neutral by a partly filled plane, or with a warning of a field, did no better than predicting no change, and those with a gap of over 6 eV were about 1.2 eV off. The work and the dipole are unchecked. About a fifth of the library was added after this comparison: most of its magnets, ordered alloys and semimetals, every crystal of over 24 atoms, and those with Pr, Nd or a noble gas.", "properties": {"valence offset": {"bar": "missed, with a mean error in a change of 0.92 eV, against a bar of 0.35 and 1.76 for predicting no change", "least_change_taken_as_resolved": "0.95 eV"}, "conduction offset": {"bar": "missed, with a mean error in a change of 0.70 eV, against a bar of 0.35 and 1.42 for predicting no change", "least_change_taken_as_resolved": "0.95 eV"}}}, "known_limit": "Our DFT code often warns that a k-mesh, which is shifted off Γ, lacks the crystal's symmetry. For 107 bulk crystals with that warning, the HSE06 gaps were within 0.1 eV of VASP's. Its effect on the slabs is untested.", "warnings": ["Nothing tests whether the two crystals would react, or whether this interface could be grown. Other faces, endings or oxygen contents can give very different values."], "substrate": {"formula": "AlAs", "space_group": "F-43m", "lattice_lengths_A": [5.667, 5.667, 5.667], "face": "(110)", "cells_in_the_ending": 1, "outer_planes_before_relaxing": "AlAs, AlAs at 2.0 Å", "hse06_gap_eV": 1.98, "spin_orbit_coupling_included": true, "bare_ionisation_energy_eV": 5.74, "bare_electron_affinity_eV": 3.76}, "film": {"formula": "Y2Si2O7", "space_group": "C2/m", "lattice_lengths_A": [6.876, 8.965, 4.718], "face": "(110)", "cells_in_the_ending": 1, "outer_planes_before_relaxing": "O₂, Y at 0.4 Å, Si at 0.9 Å, O at 1.6 Å", "hse06_gap_eV": 6.62, "spin_orbit_coupling_included": true, "bare_ionisation_energy_eV": 7.78, "bare_electron_affinity_eV": 1.16}, "fit": "4 cells of Y₂Si₂O₇(110) on 5 of AlAs(110), with [001] along [1-11], in 113.6 Å² and 266 atoms; the film is strained by +4.5% and +2.7% in the plane and −3.2% along its normal", "values": {"valence_offset_eV": -3.47, "conduction_offset_eV": 1.17, "work_of_separation_J_per_m2": 0.97, "shortest_distance_across_A": 1.75, "interface_dipole_eV": -1.43, "alignment": "straddling (type I), with the lower conduction edge in AlAs and the higher valence edge in AlAs"}, "standard_errors": {}, "definitions": {"valence_offset_eV": "The film's valence edge less the substrate's.", "conduction_offset_eV": "The film's conduction edge less the substrate's.", "work_of_separation_J_per_m2": "The energy to part the interface into two relaxed slabs, with the film still strained.", "shortest_distance_across_A": "The shortest distance between an atom of the substrate and one of the film.", "interface_dipole_eV": "How far joining raises the film's levels against the substrate's, from where a common vacuum level puts them."}, "search": ["the learned potential PET-MAD, with D3's dispersion, relaxed 32 placings, and has a work of separation of 0.99 J/m² for this one", "AlAs ends, before relaxing and in one cell of its face, in AlAs, AlAs at 2.0 Å", "Y₂Si₂O₇ ends, before relaxing and in one cell of its face, in O₂, Y at 0.4 Å, Si at 0.9 Å, O at 1.6 Å"], "other_endings": [], "bonding": "shortest distance across 1.75 Å (O–Al, the film's atom first); contacts within 1.17 times their covalent radii and 0.7 Å of both atoms' shortest: O–Al 3.5 per nm² at 1.75–1.87 Å, Y–As 5.3 per nm² at 2.86–3.48 Å, Y–Al 0.9 per nm² at 3.23 Å", "structure": {"cell_A": [[-8.015, 5.667, 0.0], [-4.007, -11.334, 0.0], [0.0, 0.0, 51.2]], "symbols": "Al As Al As Al As Al As Al As Al As Al As Al As Al As Al As Al As Al As Al As Al As Al As Al As Al As Al As Al As Al As Al As Al As Al As Al As Al As Al As Al As Al As Al As Al As Al As Al As Al As Al As Al As Al As Al As Al As Al As Al As Al As Al As Al As Al As Al As O O Y Si O O O Si Y O O O O Y Si O O O Si Y O O O O Y Si O O O Si Y O O O O Y Si O O O Si Y O O O O Y Si O O O Si Y O O O O Y Si O O O Si Y O O O O Y Si O O O Si Y O O O O Y Si O O O Si Y O O O O Y Si O O O Si Y O O O O Y Si O O O Si Y O O O O Y Si O O O Si Y O O O O Y Si O O O Si Y O O O O Y Si O O O Si Y O O O O Y Si O O O Si Y O O O O Y Si O O O Si Y O O O O Y Si O O O Si Y O O", "substrate_atoms": 90, "positions_from_the_learned_potential_A": [[-8.02, -6.1, 7.41], [-6.01, -1.59, 6.73], [-6.01, -2.82, 8.85], [-8.02, -4.24, 8.96], [-8.01, -5.68, 10.97], [-6.01, -1.44, 10.93], [-6.01, -2.83, 12.95], [-8.01, -4.25, 12.95], [-8.01, -5.67, 14.95], [-6.01, -1.42, 14.95], [-6.01, -2.83, 16.96], [-8.01, -4.25, 16.96], [-8.04, -5.69, 18.96], [-6.0, -1.42, 18.94], [-6.14, -2.85, 20.93], [-8.09, -4.32, 20.99], [-8.07, -5.89, 22.92], [-6.32, -1.68, 23.0], [-8.02, -0.43, 7.41], [-6.01, 4.08, 6.73], [-6.01, 2.85, 8.85], [-8.02, 1.43, 8.96], [-8.01, -0.01, 10.97], [-6.01, 4.22, 10.93], [-6.01, 2.83, 12.95], [-8.01, 1.42, 12.95], [-8.01, 0.0, 14.95], [-10.02, -7.08, 14.95], [-6.01, 2.83, 16.96], [-8.01, 1.42, 16.96], [-8.0, -0.03, 18.92], [-6.0, 4.2, 18.99], [-6.0, 2.82, 21.06], [-7.97, 1.41, 20.86], [-8.02, 0.12, 22.89], [-6.12, 4.1, 23.13], [-4.01, -6.1, 7.41], [-2.01, -1.59, 6.73], [-2.0, -2.82, 8.85], [-4.01, -4.24, 8.96], [-4.01, -5.68, 10.97], [-2.0, -1.44, 10.93], [-2.0, -2.83, 12.95], [-4.01, -4.25, 12.95], [-4.01, -5.67, 14.95], [-2.0, -1.42, 14.95], [-2.0, -2.83, 16.96], [-4.01, -4.25, 16.96], [-4.04, -5.67, 18.92], [-2.0, -1.35, 18.9], [-1.86, -2.79, 20.85], [-3.98, -4.09, 20.81], [-3.99, -6.1, 22.08], [-1.76, -1.48, 22.83], [-4.01, -0.43, 7.41], [-6.01, -7.25, 6.73], [-6.01, -8.49, 8.85], [-4.01, 1.43, 8.96], [-4.01, -0.01, 10.97], [-6.01, -7.11, 10.93], [-6.01, -8.5, 12.95], [-4.01, 1.42, 12.95], [-4.01, 0.0, 14.95], [-6.01, -7.08, 14.95], [-6.01, -8.5, 16.96], [-4.01, 1.42, 16.96], [-4.02, 0.05, 19.07], [-6.04, -7.13, 18.98], [-6.05, -8.57, 21.02], [-4.04, 1.29, 21.27], [-4.06, -0.8, 22.99], [-5.96, -7.11, 22.93], [-8.02, 5.24, 7.41], [-10.02, -1.59, 6.73], [-10.02, -2.82, 8.85], [-4.01, -9.91, 8.96], [-8.01, 5.65, 10.97], [-10.02, -1.44, 10.93], [-10.02, -2.83, 12.95], [-4.01, -9.92, 12.95], [-4.01, -11.33, 14.95], [-10.02, -1.42, 14.95], [-10.02, -2.83, 16.96], [-4.01, -9.92, 16.96], [-11.97, -5.66, 18.97], [-10.02, -1.4, 18.93], [-9.97, -2.75, 20.97], [-3.95, -9.83, 20.92], [-11.92, -5.49, 22.94], [-9.97, -1.36, 23.02], [-4.72, -10.05, 44.25], [-4.81, 1.28, 44.47], [-4.36, -0.8, 43.94], [-0.92, -0.19, 43.59], [-2.46, -0.33, 42.9], [-7.82, 5.37, 42.35], [-5.26, -0.72, 42.0], [-6.7, -8.22, 41.31], [-3.15, -0.32, 40.78], [-3.29, -2.65, 40.55], [-6.47, -9.51, 40.31], [-1.47, -0.62, 39.25], [-4.71, -0.42, 39.17], [-4.79, -9.78, 38.85], [-1.3, -1.98, 38.34], [-2.74, -2.33, 37.65], [-4.15, 1.16, 37.22], [-5.55, -9.52, 36.79], [-2.99, 1.47, 36.09], [-3.51, -2.07, 35.58], [-11.61, -5.76, 35.26], [-2.82, 0.1, 35.19], [-1.83, -2.34, 34.04], [-5.06, -2.14, 33.96], [-1.14, -0.17, 33.64], [-5.66, -0.87, 33.13], [-7.11, -8.3, 32.43], [-4.5, -0.56, 32.01], [-1.9, 0.09, 31.57], [-3.35, -0.25, 30.88], [-3.87, -10.87, 30.37], [-3.95, 1.01, 30.05], [-3.18, -1.62, 29.98], [-6.29, -1.24, 28.81], [-1.47, 0.35, 28.8], [-1.5, -1.89, 28.46], [-6.04, -9.74, 27.9], [-3.49, 1.18, 27.24], [-4.92, -2.0, 26.84], [-2.24, -1.93, 26.34], [-3.76, -2.08, 25.69], [-4.34, 1.55, 25.28], [-3.97, -0.63, 24.83], [-3.87, -10.33, 24.48], [-4.72, -2.97, 44.25], [-8.82, -2.98, 44.47], [-8.37, -5.05, 43.94], [-4.93, -4.44, 43.59], [-6.47, -4.59, 42.9], [-3.82, -4.55, 42.35], [-9.27, -4.97, 42.0], [-6.7, -1.14, 41.31], [-7.16, -4.57, 40.78], [-7.3, -6.9, 40.55], [-6.47, -2.43, 40.31], [-5.48, -4.87, 39.25], [-8.71, -4.67, 39.17], [-4.79, -2.7, 38.85], [-5.3, -6.23, 38.34], [-6.75, -6.58, 37.65], [-8.15, -3.09, 37.22], [-5.55, -2.44, 36.79], [-7.0, -2.78, 36.09], [-7.52, -6.32, 35.58], [-3.59, -4.35, 35.26], [-6.83, -4.15, 35.19], [-5.84, -6.59, 34.04], [-9.07, -6.39, 33.96], [-5.15, -4.42, 33.64], [-9.67, -5.12, 33.13], [-7.11, -1.22, 32.43], [-8.51, -4.81, 32.01], [-5.91, -4.16, 31.57], [-7.36, -4.5, 30.88], [-3.87, -3.79, 30.37], [-7.96, -3.24, 30.05], [-7.19, -5.87, 29.98], [-10.28, -5.49, 28.87], [-5.37, -3.83, 28.7], [-5.48, -6.14, 28.46], [-6.06, -2.59, 27.89], [-7.44, -3.17, 27.21], [-8.84, -6.1, 26.94], [-6.21, -5.87, 26.39], [-7.68, -6.3, 25.82], [-8.35, -2.98, 25.15], [-7.97, -5.18, 24.6], [-3.89, -3.47, 24.92], [-8.73, -7.22, 44.25], [-0.81, -1.56, 44.47], [-8.37, 2.03, 43.94], [-4.93, 2.64, 43.59], [-6.47, 2.5, 42.9], [-3.82, 2.53, 42.35], [-9.27, 2.11, 42.0], [-10.71, -5.39, 41.31], [-7.16, 2.51, 40.78], [-7.3, 0.19, 40.55], [-10.48, -6.68, 40.31], [-5.48, 2.22, 39.25], [-8.71, 2.41, 39.17], [-8.8, -6.95, 38.85], [-5.3, 0.85, 38.34], [-6.75, 0.51, 37.65], [-8.15, 3.99, 37.22], [-9.56, -6.69, 36.79], [-7.0, 4.3, 36.09], [-7.52, 0.77, 35.58], [-7.6, -8.6, 35.26], [-6.83, 2.93, 35.19], [-5.84, 0.5, 34.04], [-9.07, 0.69, 33.96], [-5.15, 2.66, 33.64], [-1.65, -3.7, 33.13], [-11.12, -5.47, 32.43], [-8.51, 2.27, 32.01], [-5.91, 2.93, 31.57], [-7.36, 2.58, 30.88], [-7.87, -8.04, 30.37], [-7.96, 3.85, 30.05], [-7.19, 1.21, 29.98], [-2.14, -4.02, 28.97], [-5.38, 3.24, 28.63], [-5.5, 0.9, 28.47], [-10.03, -6.78, 27.88], [-7.39, 4.1, 27.08], [-8.87, 1.12, 26.87], [-6.27, 1.12, 26.32], [-7.72, 0.51, 25.85], [-8.34, 3.42, 25.17], [-8.01, 1.25, 24.39], [-7.73, -7.82, 25.36], [-8.73, -0.13, 44.25], [-4.81, -5.81, 44.47], [-4.36, -7.88, 43.94], [-8.94, -1.61, 43.59], [-10.47, -1.75, 42.9], [-7.82, -1.72, 42.35], [-5.26, -7.81, 42.0], [-2.69, -3.97, 41.31], [-3.15, -7.41, 40.78], [-11.31, -4.06, 40.55], [-2.46, -5.26, 40.31], [-9.49, -2.03, 39.25], [-4.71, -7.5, 39.17], [-8.8, 0.13, 38.85], [-9.31, -3.4, 38.34], [-10.76, -3.74, 37.65], [-4.15, -5.92, 37.22], [-9.56, 0.4, 36.79], [-2.99, -5.62, 36.09], [-3.51, -9.15, 35.58], [-7.6, -1.51, 35.26], [-2.82, -6.98, 35.19], [-9.84, -3.75, 34.04], [-5.06, -9.23, 33.96], [-9.15, -1.59, 33.64], [-5.66, -7.95, 33.13], [-3.1, -4.05, 32.43], [-4.5, -7.65, 32.01], [-9.92, -1.32, 31.57], [-3.35, -7.34, 30.88], [-7.87, -0.95, 30.37], [-3.95, -6.07, 30.05], [-3.18, -8.7, 29.98], [-6.2, -8.33, 28.75], [-9.34, -0.96, 28.59], [-9.49, -3.37, 28.4], [-1.97, -5.28, 27.94], [-3.4, -5.61, 27.24], [-4.89, -9.59, 26.77], [-10.22, -3.54, 26.28], [-3.75, -9.2, 25.65], [-4.29, -5.63, 25.24], [-4.01, -7.69, 25.28], [-7.88, -1.03, 25.72]], "relaxed_positions_A": [[-8.02, -6.1, 7.41], [-6.01, -1.59, 6.73], [-6.01, -2.82, 8.85], [-8.02, -4.24, 8.96], [-8.01, -5.68, 10.97], [-6.01, -1.44, 10.93], [-6.01, -2.83, 12.95], [-8.01, -4.25, 12.95], [-8.01, -5.67, 14.95], [-6.01, -1.42, 14.95], [-6.01, -2.83, 16.96], [-8.01, -4.25, 16.96], [-8.04, -5.69, 18.96], [-6.01, -1.43, 18.95], [-6.15, -2.85, 20.94], [-8.09, -4.33, 21.02], [-8.05, -5.92, 22.92], [-6.32, -1.67, 23.02], [-8.02, -0.43, 7.41], [-6.01, 4.08, 6.73], [-6.01, 2.85, 8.85], [-8.02, 1.43, 8.96], [-8.01, -0.01, 10.97], [-6.01, 4.22, 10.93], [-6.01, 2.83, 12.95], [-8.01, 1.42, 12.95], [-8.01, 0.0, 14.95], [-10.02, -7.08, 14.95], [-6.01, 2.83, 16.96], [-8.01, 1.42, 16.96], [-8.0, -0.03, 18.92], [-6.0, 4.2, 19.0], [-6.0, 2.82, 21.07], [-7.96, 1.41, 20.87], [-8.04, 0.12, 22.89], [-6.11, 4.09, 23.16], [-4.01, -6.1, 7.41], [-2.01, -1.59, 6.73], [-2.0, -2.82, 8.85], [-4.01, -4.24, 8.96], [-4.01, -5.68, 10.97], [-2.0, -1.44, 10.93], [-2.0, -2.83, 12.95], [-4.01, -4.25, 12.95], [-4.01, -5.67, 14.95], [-2.0, -1.42, 14.95], [-2.0, -2.83, 16.96], [-4.01, -4.25, 16.96], [-4.04, -5.67, 18.91], [-2.0, -1.35, 18.91], [-1.86, -2.8, 20.86], [-3.99, -4.09, 20.84], [-4.0, -6.11, 22.07], [-1.75, -1.47, 22.85], [-4.01, -0.43, 7.41], [-6.01, -7.25, 6.73], [-6.01, -8.49, 8.85], [-4.01, 1.43, 8.96], [-4.01, -0.01, 10.97], [-6.01, -7.11, 10.93], [-6.01, -8.5, 12.95], [-4.01, 1.42, 12.95], [-4.01, 0.0, 14.95], [-6.01, -7.08, 14.95], [-6.01, -8.5, 16.96], [-4.01, 1.42, 16.96], [-4.02, 0.04, 19.06], [-6.04, -7.13, 18.98], [-6.05, -8.58, 21.01], [-4.04, 1.27, 21.28], [-4.06, -0.79, 23.01], [-5.95, -7.15, 22.96], [-8.02, 5.24, 7.41], [-10.02, -1.59, 6.73], [-10.02, -2.82, 8.85], [-4.01, -9.91, 8.96], [-8.01, 5.65, 10.97], [-10.02, -1.44, 10.93], [-10.02, -2.83, 12.95], [-4.01, -9.92, 12.95], [-4.01, -11.33, 14.95], [-10.02, -1.42, 14.95], [-10.02, -2.83, 16.96], [-4.01, -9.92, 16.96], [-11.98, -5.67, 18.97], [-10.02, -1.4, 18.95], [-9.98, -2.76, 20.98], [-3.95, -9.85, 20.93], [-11.91, -5.49, 22.96], [-10.0, -1.35, 23.05], [-4.72, -10.04, 44.25], [-4.81, 1.28, 44.47], [-4.35, -0.8, 43.94], [-0.92, -0.18, 43.59], [-2.45, -0.33, 42.91], [-7.82, 5.37, 42.35], [-5.26, -0.72, 42.0], [-6.7, -8.22, 41.31], [-3.14, -0.32, 40.78], [-3.29, -2.64, 40.55], [-6.47, -9.51, 40.31], [-1.47, -0.61, 39.25], [-4.7, -0.41, 39.18], [-4.78, -9.78, 38.85], [-1.29, -1.98, 38.34], [-2.74, -2.32, 37.65], [-4.14, 1.17, 37.22], [-5.55, -9.52, 36.79], [-2.99, 1.47, 36.09], [-3.5, -2.06, 35.58], [-11.6, -5.76, 35.26], [-2.82, 0.11, 35.19], [-1.82, -2.33, 34.04], [-5.06, -2.14, 33.97], [-1.14, -0.17, 33.64], [-5.66, -0.86, 33.13], [-7.1, -8.29, 32.44], [-4.5, -0.56, 32.01], [-1.9, 0.1, 31.58], [-3.35, -0.25, 30.88], [-3.86, -10.87, 30.37], [-3.95, 1.02, 30.05], [-3.17, -1.62, 29.98], [-6.28, -1.23, 28.83], [-1.47, 0.36, 28.81], [-1.49, -1.88, 28.46], [-6.04, -9.73, 27.91], [-3.49, 1.2, 27.24], [-4.9, -1.95, 26.88], [-2.23, -1.9, 26.34], [-3.75, -2.04, 25.7], [-4.35, 1.58, 25.28], [-3.97, -0.61, 24.83], [-3.86, -10.3, 24.48], [-4.72, -2.96, 44.25], [-8.82, -2.97, 44.47], [-8.36, -5.05, 43.94], [-4.92, -4.43, 43.59], [-6.46, -4.58, 42.91], [-3.81, -4.54, 42.35], [-9.26, -4.97, 42.0], [-6.7, -1.13, 41.31], [-7.15, -4.57, 40.78], [-7.3, -6.89, 40.55], [-6.47, -2.42, 40.31], [-5.47, -4.86, 39.25], [-8.71, -4.66, 39.18], [-4.78, -2.69, 38.85], [-5.3, -6.23, 38.34], [-6.75, -6.57, 37.65], [-8.15, -3.08, 37.22], [-5.55, -2.43, 36.79], [-7.0, -2.78, 36.09], [-7.51, -6.31, 35.58], [-3.59, -4.34, 35.26], [-6.82, -4.14, 35.19], [-5.83, -6.58, 34.04], [-9.07, -6.39, 33.97], [-5.14, -4.42, 33.64], [-9.66, -5.12, 33.13], [-7.1, -1.21, 32.44], [-8.51, -4.81, 32.01], [-5.91, -4.15, 31.58], [-7.35, -4.5, 30.88], [-3.86, -3.78, 30.37], [-7.95, -3.23, 30.05], [-7.18, -5.87, 29.98], [-10.28, -5.49, 28.88], [-5.36, -3.82, 28.71], [-5.48, -6.13, 28.46], [-6.04, -2.58, 27.9], [-7.42, -3.16, 27.22], [-8.84, -6.07, 26.95], [-6.21, -5.83, 26.4], [-7.67, -6.28, 25.83], [-8.33, -2.98, 25.15], [-7.97, -5.2, 24.6], [-3.89, -3.44, 24.93], [-8.72, -7.21, 44.25], [-0.8, -1.55, 44.47], [-8.36, 2.04, 43.94], [-4.92, 2.65, 43.59], [-6.46, 2.5, 42.91], [-3.81, 2.54, 42.35], [-9.26, 2.12, 42.0], [-10.7, -5.38, 41.31], [-7.15, 2.52, 40.78], [-7.3, 0.19, 40.55], [-10.47, -6.68, 40.31], [-5.47, 2.22, 39.25], [-8.71, 2.42, 39.18], [-8.79, -6.94, 38.85], [-5.3, 0.86, 38.34], [-6.75, 0.51, 37.65], [-8.15, 4.0, 37.22], [-9.56, -6.68, 36.79], [-7.0, 4.31, 36.09], [-7.51, 0.77, 35.58], [-7.6, -8.59, 35.26], [-6.82, 2.94, 35.19], [-5.83, 0.5, 34.04], [-9.07, 0.7, 33.97], [-5.14, 2.67, 33.64], [-1.65, -3.7, 33.13], [-11.11, -5.46, 32.44], [-8.51, 2.28, 32.01], [-5.91, 2.93, 31.58], [-7.35, 2.58, 30.88], [-7.87, -8.03, 30.37], [-7.95, 3.85, 30.05], [-7.18, 1.22, 29.98], [-2.13, -4.01, 28.99], [-5.37, 3.25, 28.64], [-5.49, 0.89, 28.47], [-10.02, -6.77, 27.89], [-7.39, 4.11, 27.09], [-8.88, 1.12, 26.86], [-6.28, 1.12, 26.33], [-7.73, 0.5, 25.85], [-8.34, 3.39, 25.19], [-8.02, 1.24, 24.39], [-7.7, -7.81, 25.4], [-8.72, -0.13, 44.25], [-4.81, -5.8, 44.47], [-4.35, -7.88, 43.94], [-8.93, -1.6, 43.59], [-10.47, -1.75, 42.91], [-7.82, -1.71, 42.35], [-5.26, -7.8, 42.0], [-2.69, -3.97, 41.31], [-3.14, -7.4, 40.78], [-11.3, -4.06, 40.55], [-2.46, -5.26, 40.31], [-9.48, -2.03, 39.25], [-4.7, -7.5, 39.18], [-8.79, 0.14, 38.85], [-9.31, -3.39, 38.34], [-10.75, -3.74, 37.65], [-4.14, -5.92, 37.22], [-9.56, 0.4, 36.79], [-2.99, -5.61, 36.09], [-3.5, -9.14, 35.58], [-7.6, -1.51, 35.26], [-2.82, -6.98, 35.19], [-9.84, -3.75, 34.04], [-5.06, -9.22, 33.97], [-9.15, -1.58, 33.64], [-5.66, -7.95, 33.13], [-3.1, -4.04, 32.44], [-4.5, -7.64, 32.01], [-9.91, -1.32, 31.58], [-3.35, -7.33, 30.88], [-7.87, -0.95, 30.37], [-3.95, -6.06, 30.05], [-3.17, -8.7, 29.98], [-6.2, -8.32, 28.76], [-9.33, -0.95, 28.61], [-9.48, -3.37, 28.4], [-1.96, -5.27, 27.95], [-3.4, -5.6, 27.25], [-4.88, -9.6, 26.78], [-10.21, -3.52, 26.29], [-3.75, -9.18, 25.66], [-4.28, -5.6, 25.25], [-4.04, -7.66, 25.32], [-7.88, -1.04, 25.74]], "largest_force_eV_per_A": 0.038}, "run_times": ["structure search with the learned potential PET-MAD and D3 (266 atoms): 790 s on 16 vCPUs (AMD EPYC).", "r²SCAN+rVV10 potentials and edges of a bulk crystal in our DFT code, 2 runs (2 to 11 atoms): 4 to 6 s each on 16 vCPUs (AMD EPYC).", "HSE06 band edges of a bulk crystal in our DFT code, 2 runs (2 to 11 atoms): 6 to 8 s each on 16 vCPUs (AMD EPYC).", "r²SCAN+rVV10 relaxation of a slab in our DFT code, 3 runs (90 to 266 atoms): 113 to 1,139 s each on 16 vCPUs (AMD EPYC, Intel Xeon).", "r²SCAN+rVV10 single point of a slab in our DFT code, 3 runs (90 to 266 atoms): 30 to 452 s each on 16 vCPUs (AMD EPYC, Intel Xeon)."]}